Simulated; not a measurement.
{"formula": "RbCaPbF7", "space_group": "Cmcm", "property": "orbital make-up of the electronic states", "method": {"name": "r²SCAN, with Löwdin's projections of the states", "program": "our DFT code", "known_error": "In our tests on 61 crystals, our DFT code and VASP agreed within 0.05 eV on a centre and 1 point on a share nine times in ten, but another choice of orbitals often changes a share by 10 to 60% of itself, and typically moves a centre by 0.1 eV, or by 0.3 for an early metal's d and 0.7 for a metal's p."}, "notes": ["Our DFT code projects the states on free atoms' orbitals, made orthogonal by Löwdin's method, and our own script averages over energy, so counts and shares are approximate.", "A shell's centre is the mean energy of the middle 80% of its filled states, over all its element's atoms, and its marks are the means around their 10% and 90% points. Its count includes its share of the bonds, so a formally empty shell has one too.", "What a shell has below the lowest energy that is counted, as in the 2s bands of N, O and F, is left out, so its count can be short.", "Energies are from the valence-band top, and states are counted down to −12 eV, or −17 for Rb 4p and Pb 6s. A shell may have gaps between its marks, so its centre is a mean and needn't be a level. Weight in a distant band can pull a mark far out, and the centre too.", "The shares of the highest filled and the lowest empty state are means over any states that are degenerate with them. Those within 0.3 eV can differ, since a flatter band nearby can outweigh that state.", "The rest of the states lies in shells that aren't named, such as most elements' outer s, or in no orbital, as between the atoms. Most metals' empty p shells aren't projected on, so their neighbours' counts and shares take in part of that weight.", "The empty d shell of Ca is projected on for the shares, and not for the counts.", "The d shell of Ca is wide enough to take in part of the neighbours' states, so its weight in the filled states can be too high.", "These states are calculated without spin–orbit coupling, which would split Pb 6p and Rb 4p.", "The remaining notes are on the crystal's structure and ground state.", "The gap of a halide in r²SCAN is typically 25 to 35% too narrow, by our tests."], "structure": {"cell": {"a": 6.943, "b": 11.219, "c": 8.642}, "sites": [["Rb", "4a", 0, 0, 0], ["Ca", "4c", 0, 0.3103, 0.25], ["Pb", "4c", 0, 0.6974, 0.25], ["F", "4c", 0, 0.5104, 0.25], ["F", "8f", 0, 0.2919, 0.5093], ["F", "8g", 0.1789, 0.8547, 0.25], ["F", "8g", 0.2015, 0.1441, 0.25]], "relaxed_in": "r²SCAN", "starting_structure": "a guess, made by putting other elements into another crystal's structure, and relaxing or resizing it with learned potentials"}, "values": {"filled_shells": {"Rb 4p": {"electrons_per_atom": 6.0, "centre_eV": -6.68, "lower_mark_eV": -6.7, "upper_mark_eV": -6.5}, "Pb 6s": {"electrons_per_atom": 0.8, "centre_eV": -6.04, "lower_mark_eV": -6.2, "upper_mark_eV": -6.0}, "Pb 6p": {"electrons_per_atom": 0.7, "centre_eV": -2.94, "lower_mark_eV": -3.3, "upper_mark_eV": -2.0}, "F 2p": {"electrons_per_atom": 5.6, "centre_eV": -1.35, "lower_mark_eV": -3.0, "upper_mark_eV": -0.4}}, "shares_within_0.3_eV_of_the_valence_band_top_percent": {"F 2p": 98, "Ca 3d": 1, "the rest": 1}, "shares_within_0.3_eV_of_the_conduction_band_bottom_percent": {"Pb 6s": 42, "F 2p": 37, "Ca 3d": 1, "the rest": 20}, "shares_of_the_highest_filled_state_percent": {"F 2p": 99, "Ca 3d": 1}, "shares_of_the_lowest_empty_state_percent": {"Pb 6s": 40, "F 2p": 34, "Ca 3d": 1, "the rest": 25}}, "ground_state": {"method": "r²SCAN", "program": "our DFT code", "energy_above_hull_meV_per_atom": 0, "magnetic_order": "none"}, "notes_on_the_results": {"notes": ["The highest energy at which Rb 4p holds most of the states is −6.52 eV, and the next band begins 0.25 eV above that."]}, "run_times": {"this_property": ["Our DFT code, r²SCAN single point with density of states, 2 runs (20 atoms, 75 k-points, 700-point k-mesh for the density of states): 53 to 78 s each on 16 vCPUs (Intel Xeon).", "Of these, the runs added for the analysis of the shells (methods run: r²SCAN) used 14 vCPU-minutes.", "Of these, the runs added for the analysis of the band edges (methods run: r²SCAN) used 21 vCPU-minutes.", "A calculation may also rest on runs that weren't added for it."]}}